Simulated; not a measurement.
{"series": "Adsorption of SiMe3(OMe) on monoclinic HfO₂(-111), beyond DFT", "what_changes": "how the surface is ended", "about": "These values are gathered from the members' own records, and the series may have further members that aren't given here. A pair of members is compared in the methods that have both. The methods disagree on it if two put it in opposite orders, each by more than any stated margin, and it's otherwise too close to tell if one is within that margin. Signs are counted likewise. A percentage is null where the mean size is within the margin. Agreement between methods doesn't show that they're right.", "quantities": [{"quantity": "adsorption energy, in eV", "methods_and_checks": ["Plane-wave PAW DFT, with one adsorbate in a periodic slab's cell. A learned potential proposed the poses, r²SCAN+rVV10 relaxed the best, and the other functionals took its lowest structure, which they relaxed again on metals and left as it was elsewhere, so another form may be lower in them. Each value is for the lowest structure found in which the adsorbate stays whole, counted from the clean slab and the free adsorbate, and is negative for binding. A member that reacted in every start, or in effect in its lowest structure, is missing. Reactions weren't searched for and no barrier was calculated, so a member with no remark on a lower product may be only metastable too. Members can also differ in their cell, as each one's coverage shows, and unlike surfaces in their slab's thickness and in how fully they're ended. The methods beyond DFT are single points on r²SCAN+rVV10's structures. The RPA takes the whole slab and PBEsol's orbitals, and rSE adds renormalised single excitations. A CCSD(T)-corrected value is RPA+rSE's on the slab, or failing that r²SCAN+rVV10's, plus CCSD(T)'s difference from it on a capped cluster."], "members": [{"member": "bare monoclinic HfO₂(-111)", "note": "0.8 per nm²; O bonded to the surface's Hf at 2.33 Å; in r²SCAN+rVV10 its class is unchecked against measurements; in RPA+rSE its class is unchecked against measurements", "RPA+rSE": -1.41, "RPA": -1.16, "r²SCAN+rVV10": -1.38, "rev-vdW-DF2": -1.13, "RPBE-D3": -1.09, "HSE06-D3": -1.46, "ωB97M-V": -1.48}, {"member": "fluorinated monoclinic HfO₂(-111), with 18.3 F per nm²", "note": "0.8 per nm²; O bonded to the surface's Hf at 2.15 Å, with 2 Hf–O and 3 Hf–F bonds of the slab opened; counted from a metastable form of the clean slab; in r²SCAN+rVV10 its class is unchecked against measurements; in RPA+rSE its class is unchecked against measurements", "RPA+rSE": -1.16, "RPA": -1.15, "r²SCAN+rVV10": -1.2, "rev-vdW-DF2": -1.09, "RPBE-D3": -1.14, "HSE06-D3": -1.27, "ωB97M-V": -1.34}, {"member": "hydroxylated monoclinic HfO₂(-111), with 2.3 terminal OH and 2.3 bridging OH per nm²", "note": "0.8 per nm²; O bonded to the surface's Hf at 2.32 Å; the search also met a lower product of a reaction, at -1.47 eV in r²SCAN+rVV10; in r²SCAN+rVV10 its class is unchecked against measurements; in RPA+rSE its class is unchecked against measurements", "RPA+rSE": -1.38, "RPA": -1.13, "r²SCAN+rVV10": -1.37, "rev-vdW-DF2": -1.1, "RPBE-D3": -1.07, "HSE06-D3": -1.41, "ωB97M-V": -1.46}], "agreement": {"margin": 0.05, "all methods": {"on_each_member's_sign": {"agree": 3, "disagree": 0}, "on_each_pair's_order": {"agree": 0, "disagree": 1, "too_close_to_tell": 2}}, "RPA against RPA+rSE": {"on_each_member's_sign": {"agree": 3, "disagree": 0}, "on_each_pair's_order": {"agree": 0, "disagree": 0, "too_close_to_tell": 3}, "mean_difference": 0.17, "mean_absolute_difference_as_percent_of_the_mean_size": 12.9, "mean_absolute_difference_in_changes_between_members_as_percent_of_their_mean_size": 96.0}, "r²SCAN+rVV10 against RPA+rSE": {"on_each_member's_sign": {"agree": 3, "disagree": 0}, "on_each_pair's_order": {"agree": 2, "disagree": 0, "too_close_to_tell": 1}, "mean_difference": 0.0, "mean_absolute_difference_as_percent_of_the_mean_size": 2.0, "mean_absolute_difference_in_changes_between_members_as_percent_of_their_mean_size": 28.0}, "rev-vdW-DF2 against RPA+rSE": {"on_each_member's_sign": {"agree": 3, "disagree": 0}, "on_each_pair's_order": {"agree": 0, "disagree": 0, "too_close_to_tell": 3}, "mean_difference": 0.21, "mean_absolute_difference_as_percent_of_the_mean_size": 15.9, "mean_absolute_difference_in_changes_between_members_as_percent_of_their_mean_size": 84.0}, "RPBE-D3 against RPA+rSE": {"on_each_member's_sign": {"agree": 3, "disagree": 0}, "on_each_pair's_order": {"agree": 0, "disagree": 1, "too_close_to_tell": 2}, "mean_difference": 0.217, "mean_absolute_difference_as_percent_of_the_mean_size": 16.5, "mean_absolute_difference_in_changes_between_members_as_percent_of_their_mean_size": 120.0}, "HSE06-D3 against RPA+rSE": {"on_each_member's_sign": {"agree": 3, "disagree": 0}, "on_each_pair's_order": {"agree": 2, "disagree": 0, "too_close_to_tell": 1}, "mean_difference": -0.0633, "mean_absolute_difference_as_percent_of_the_mean_size": 4.8, "mean_absolute_difference_in_changes_between_members_as_percent_of_their_mean_size": 32.0}, "ωB97M-V against RPA+rSE": {"on_each_member's_sign": {"agree": 3, "disagree": 0}, "on_each_pair's_order": {"agree": 2, "disagree": 0, "too_close_to_tell": 1}, "mean_difference": -0.11, "mean_absolute_difference_as_percent_of_the_mean_size": 8.4, "mean_absolute_difference_in_changes_between_members_as_percent_of_their_mean_size": 44.0}}}]}